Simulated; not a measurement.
{"property": "how strain changes a point defect's energies", "host": "β-Si3N4", "formula": "Si3N4", "defect": "Sb on a site of N", "symbol": "Sb_N", "method": "Plane-wave PAW DFT, in a supercell of 168 sites with one k-point away from Γ, Gaussian smearing of 0.01 eV and no symmetry, at 0 K and without vibrations, dispersion or spin–orbit coupling. Each charge starts from its own lowest site, structure and spin, which a search of many sites, rebonded shapes and random moves had found in r²SCAN and HSE06, without strain. HSE06 relaxed the atoms to 0.005 eV/Å without strain, and to 0.01 at each strain of the series. DD-r²SCAN and r²SCAN each moved the atoms again, without strain. Each method has its own lattice and elastic constants, and its cutoff's middle is 510 eV in HSE06, 570 eV in DD-r²SCAN and 570 eV in r²SCAN. DD-r²SCAN is a dielectric-dependent global hybrid on r²SCAN, whose 24.8% of exact exchange is the inverse of r²SCAN's optical permittivity. Each relaxed cell was searched for lower electronic states. A strained one starts from the unstrained structure and magnetic order, so another form may come lower under strain. Dipoles come from the stress less the perfect supercell's, averaged over the defect's own symmetry. Charged formation energies have Kumagai and Oba's correction, with r²SCAN's static permittivity and its slope in the strain. Their dipoles take the band edge's own slope, in place of the program's estimated offset.", "known_error": "Against measurements, and as a share of their mean size, HSE06 missed the volumes of 12 dopants in Si, Ge, GaAs and diamond by 20% on average, the pressure shifts of 16 levels in Si, Ge, GaAs and InP by 19%, and the traceless dipoles of 6 defects in Si and diamond by 26%, with every clear sign right. Most of those levels' shifts are largely the band's own. No other host was checked, and so no oxide or nitride.", "definitions": "Strain and stress are positive in tension. The conventional cell's a lies along x and its b in the plane of x and y, and tensors are listed as xx, yy, zz, yz, xz and xy. The elastic dipole is minus the formation energy's slope in the strain, with the atoms' chemical potentials fixed. The relaxation volume is that energy's slope in the pressure, where 1 Å³ is 6.24 meV/GPa. It's the crystal's change of volume at a fixed number of sites. An atom's listed neighbours are only its nearest, and may leave out bonds that are over about a tenth longer. A charged defect's values depend on where its electrons go, and have the Fermi level tied to the valence band's top unless they name the conduction band. Where a strain splits either edge, dipoles and slopes take its mean, while the series takes the highest valence state and the lowest conduction one. Under biaxial strain the crystal is a film on the named plane with a free face, and under uniaxial stress a bar along the named direction with free sides, both by linear elasticity. Slopes are for the printed orientation under each equivalent plane or direction. The series takes at each sign the one that lowers the energy most, as if the defect could turn. Each charge is oriented and turned by itself, so the difference of two charges' printed slopes needn't be a level's. The values hold only for the printed form and its copies under the host's symmetry. Any form on an unlike site or along an unlike bond wasn't strained, though it can lie close in energy and have slopes of the other sign.", "notes": ["By the search it can also take the charge -4, +3 and +4, at which it wasn't strained."], "host_crystal": {"space_group": "P6_3/m", "a_b_c_Å": {"HSE06": [7.598, 7.598, 2.903], "DD-r²SCAN": [7.566, 7.566, 2.892], "r²SCAN": [7.605, 7.605, 2.906]}, "volume_per_atom_Å3": {"HSE06": 10.36, "DD-r²SCAN": 10.24, "r²SCAN": 10.4}, "bulk_modulus_GPa": {"HSE06": 257, "DD-r²SCAN": 269, "r²SCAN": 254}, "elastic_constants_in_HSE06_GPa": {"C11": 439, "C12": 199, "C13": 116, "C33": 571, "C44": 109, "C66": 120}, "band_gap_eV": {"HSE06": 5.78, "DD-r²SCAN": 7.01, "r²SCAN": 4.99}, "gap_under_pressure_meV_per_GPa": {"HSE06": 13.8, "DD-r²SCAN": 14.1, "r²SCAN": 14.4}, "dipole_to_add_per_unit_charge_for_the_conduction_band_in_HSE06_eV": [-4.3, -4.3, 21.1, 0.0, 0.0, 0.0]}, "states": [{"charge": 2, "net_spin_μB": 0, "structure_in_HSE06": {"point_group_within_0.1_Å": "3", "in_words": "One Sb has 1 N at 2.30 Å and 3 Si at 2.36 Å, and lies 0.23 Å from a site of N, which in the perfect crystal has 3 neighbours at a mean 1.73 Å. The host's other largest moves are Si by 0.62 Å, Si by 0.62 Å, Si by 0.62 Å and N by 0.38 Å.", "nearest_atoms_Å": ["Sb 0.00 0.00 0.00", "N 0.00 0.00 2.30", "Si -0.22 -2.34 -0.22", "Si -1.92 1.36 -0.22", "Si 2.13 0.98 -0.22"]}, "Bader_charges_and_volumes_in_HSE06": "Sb -0.64 e and 23.3 Å³; the perfect host's N -2.39 e and 15.7 Å³; the perfect host's Si +3.19 e and 3.2 Å³", "elastic_dipole_eV": {"HSE06": [43.8, 43.8, 6.9, 0.0, 0.0, 0.0], "DD-r²SCAN": [45.5, 45.5, 7.3, 0.0, 0.0, 0.0], "r²SCAN": [44.0, 44.0, 7.1, 0.0, 0.0, 0.0]}, "relaxation_volume_Å3": {"HSE06": 20.3, "DD-r²SCAN": 20.1, "r²SCAN": 20.6}, "relaxation_volume_with_the_Fermi_level_at_the_conduction_band_Å3": {"HSE06": 24.7, "DD-r²SCAN": 24.6, "r²SCAN": 25.2}, "slopes_of_the_formation_energy": {"meV_per_%_of_biaxial_strain": {"(0 0 1)": {"HSE06": -848, "DD-r²SCAN": -882, "r²SCAN": -852}}, "meV_per_%_of_strain_under_uniaxial_stress": {"[1 0 0], [1 1 0], [0 1 0]": {"HSE06": -245, "DD-r²SCAN": -254, "r²SCAN": -246}}}}, {"charge": 0, "net_spin_μB": 0, "structure_in_HSE06": {"point_group_within_0.1_Å": "m", "in_words": "One Sb lies between the sites, with 3 Si at 2.34 to 2.38 Å. A site of N, which in the perfect crystal has 3 neighbours at a mean 1.73 Å, is empty, with 2 Si at 1.92 Å and 1 Si at 2.28 Å from its middle. The host's other largest moves are Si by 0.55 Å, N by 0.38 Å and N by 0.38 Å.", "nearest_atoms_Å": ["Sb -0.40 -0.49 0.00", "Si 1.30 -0.05 -1.60", "Si 1.30 -0.05 1.61", "Si -1.66 1.48 0.00", "N -2.28 0.92 1.57", "N -2.28 0.92 -1.57"]}, "Bader_charges_and_volumes_in_HSE06": "Sb -0.53 e and 26.5 Å³", "elastic_dipole_eV": {"HSE06": [26.0, 21.9, 26.5, 0.0, 0.0, -15.8], "DD-r²SCAN": [28.0, 23.0, 27.7, 0.0, 0.0, -17.0], "r²SCAN": [27.2, 22.1, 26.4, 0.0, 0.0, -16.3]}, "relaxation_volume_Å3": {"HSE06": 15.5, "DD-r²SCAN": 15.6, "r²SCAN": 15.9}, "slopes_of_the_formation_energy": {"meV_per_%_of_biaxial_strain": {"(0 0 1)": {"HSE06": -372, "DD-r²SCAN": -399, "r²SCAN": -388}}, "meV_per_%_of_strain_under_uniaxial_stress": {"[1 0 0]": {"HSE06": -136, "DD-r²SCAN": -151, "r²SCAN": -148}, "[1 1 0]": {"HSE06": 103, "DD-r²SCAN": 113, "r²SCAN": 107}, "[0 1 0]": {"HSE06": -288, "DD-r²SCAN": -307, "r²SCAN": -296}}}}, {"charge": -2, "net_spin_μB": 0, "structure_in_HSE06": {"point_group_within_0.1_Å": "1", "in_words": "One Sb lies between the sites, with 2 Si at 2.37 to 2.43 Å, 3 N at 2.70 to 2.82 Å and 1 Si at 2.74 Å. A site of N, which in the perfect crystal has 3 neighbours at a mean 1.73 Å, is empty, with 2 Si at 1.58 to 1.59 Å and 1 Si at 1.83 Å from its middle. The host's other largest moves are Si by 0.58 Å, N by 0.53 Å and N by 0.33 Å.", "nearest_atoms_Å": ["Sb 0.88 -0.16 0.23", "Si -0.95 -1.35 -0.70", "Si -0.84 0.90 -1.63", "Si -0.85 1.16 1.30", "N 2.50 -2.27 -0.22", "N 0.13 -2.44 1.52", "N 0.42 2.40 1.30", "N 0.05 -2.25 -1.89"]}, "Bader_charges_and_volumes_in_HSE06": "Sb -0.07 e and 24.1 Å³", "elastic_dipole_eV": {"HSE06": [7.9, 25.7, 36.5, 0.8, 0.2, 2.9], "DD-r²SCAN": [8.5, 28.3, 38.7, 0.9, 0.3, 3.3], "r²SCAN": [9.1, 27.5, 36.5, 0.8, 0.4, 2.8]}, "relaxation_volume_Å3": {"HSE06": 14.3, "DD-r²SCAN": 14.7, "r²SCAN": 15.1}, "relaxation_volume_with_the_Fermi_level_at_the_conduction_band_Å3": {"HSE06": 9.9, "DD-r²SCAN": 10.2, "r²SCAN": 10.5}, "slopes_of_the_formation_energy": {"meV_per_%_of_biaxial_strain": {"(0 0 1)": {"HSE06": -188, "DD-r²SCAN": -212, "r²SCAN": -221}}, "meV_per_%_of_strain_under_uniaxial_stress": {"[1 0 0]": {"HSE06": 73, "DD-r²SCAN": 80, "r²SCAN": 67}, "[1 1 0]": {"HSE06": -153, "DD-r²SCAN": -172, "r²SCAN": -164}, "[0 1 0]": {"HSE06": -81, "DD-r²SCAN": -91, "r²SCAN": -95}}}}], "levels": [{"transition": "(+2/0)", "notes": ["These charges' lowest forms are different centres, on unlike sites. So this level and its shifts hold only if the defect can move from one to the other."], "above_the_valence_band_eV": {"HSE06": 1.91, "DD-r²SCAN": 2.44, "r²SCAN": 1.28}, "growth_of_its_distance_from_the_valence_band_meV_per_GPa": {"HSE06": -15, "DD-r²SCAN": -14, "r²SCAN": -15}, "growth_of_its_distance_from_the_conduction_band_meV_per_GPa": {"HSE06": 29, "DD-r²SCAN": 28, "r²SCAN": 29}}, {"transition": "(0/-2)", "above_the_valence_band_eV": {"HSE06": 4.71, "DD-r²SCAN": 5.41, "r²SCAN": 4.06}, "growth_of_its_distance_from_the_valence_band_meV_per_GPa": {"HSE06": -4, "DD-r²SCAN": -3, "r²SCAN": -3}, "growth_of_its_distance_from_the_conduction_band_meV_per_GPa": {"HSE06": 17, "DD-r²SCAN": 17, "r²SCAN": 17}}], "agreement_of_the_methods": "Each of the defect's volumes and slopes has 3 methods. Of the 18 that aren't close to zero, they agree on every sign, and their range is a median 6% of the largest size. They agree on the order of the charges' volumes.", "series_in_HSE06": {"hydrostatic_pressure": {"volume_change_%": [-1.5, 0.0, 1.5], "pressure_GPa": [3.96, 0.0, -3.74], "band_gap_eV": [5.837, 5.784, 5.731], "charge_+2": {"change_in_formation_energy_meV": [488, 0, -484], "the_same_at_the_conduction_band_meV": [594, 0, -589], "mean_distance_from_Sb_to_its_1_nearest_N_Å": [2.314, 2.301, 2.291]}, "charge_0": {"change_in_formation_energy_meV": [368, 0, -373], "mean_distance_from_Sb_to_its_3_nearest_Si_Å": [2.363, 2.365, 2.367]}, "charge_-2": {"change_in_formation_energy_meV": [326, 0, -351], "mean_distance_from_Sb_to_its_2_nearest_Si_Å": [2.397, 2.397, 2.397]}, "(+2/0)_between_different_centres_above_the_valence_band_eV": [1.848, 1.908, 1.963], "(0/-2)_above_the_valence_band_eV": [4.685, 4.706, 4.717]}, "biaxial_strain_on_(0 0 1)": {"strain_%": [-2.0, -1.0, 0.0, 1.0, 2.0], "stress_GPa": [-12.24, -6.02, 0.0, 5.8, 11.34], "volume_change_per_unit_strain": 1.59, "band_gap_eV": [5.433, 5.61, 5.784, 5.918, 5.763], "rise_of_the_valence_top_beyond_its_mean_slope_meV": [2, 1, 0, 1, 4], "charge_+2": {"change_in_formation_energy_meV": [1647, 837, 0, -858, -1725], "the_same_at_the_conduction_band_meV": [945, 489, 0, -589, -1767], "mean_distance_from_Sb_to_its_1_nearest_N_Å": [2.288, 2.295, 2.301, 2.308, 2.315]}, "charge_0": {"change_in_formation_energy_meV": [709, 364, 0, -377, -761], "mean_distance_from_Sb_to_its_3_nearest_Si_Å": [2.36, 2.362, 2.365, 2.369, 2.373]}, "charge_-2": {"change_in_formation_energy_meV": [236, 157, 0, -205, -453], "mean_distance_from_Sb_to_its_2_nearest_Si_Å": [2.38, 2.387, 2.397, 2.406, 2.416]}, "(+2/0)_between_different_centres_above_the_valence_band_eV": [1.439, 1.672, 1.908, 2.148, 2.39], "(0/-2)_above_the_valence_band_eV": [4.469, 4.602, 4.706, 4.792, 4.86]}, "uniaxial_stress_along_[1 0 0]_unless_another_is_named": {"strain_%": [-1.0, 0.0, 1.0], "stress_GPa": [-3.38, 0.0, 3.43], "volume_change_per_unit_strain": 0.46, "band_gap_eV": [5.732, 5.784, 5.831], "charge_+2": {"change_in_formation_energy_meV": [243, 0, -246], "the_same_at_the_conduction_band_meV": [139, 0, -152], "mean_distance_from_Sb_to_its_1_nearest_N_Å": [2.3, 2.301, 2.303]}, "charge_0": {"direction": ["[1 1 0]", null, "[0 1 0]"], "change_in_formation_energy_meV": [-105, 0, -285], "mean_distance_from_Sb_to_its_3_nearest_Si_Å": [2.365, 2.365, 2.367]}, "charge_-2": {"direction": ["[1 0 0]", null, "[1 1 0]"], "change_in_formation_energy_meV": [-76, 0, -163], "mean_distance_from_Sb_to_its_2_nearest_Si_Å": [2.389, 2.397, 2.395]}, "(+2/0)_between_different_centres_above_the_valence_band_eV": [1.734, 1.908, 1.889], "(0/-2)_above_the_valence_band_eV": [4.72, 4.706, 4.767]}}, "run_times": ["HSE06 relaxation and search for lower states of the perfect supercell, in the DFT code (168 atoms): 25 s on one H200.", "HSE06 relaxation and search for lower states, in the DFT code, 3 runs (168 atoms): 708 to 1,244 s each on 8 vCPUs (AMD EPYC, Intel Xeon).", "HSE06 relaxations and searches for lower states under strain of the perfect supercell, in the DFT code, 4 runs (168 atoms): 36 to 72 s each on one H200.", "HSE06 relaxations and searches for lower states under strain, in the DFT code, 3 runs (168 atoms): 9,251 to 10,475 s each on 8 vCPUs (Intel Xeon).", "HSE06 relaxations and searches for lower states under strain of the perfect supercell, in the DFT code (168 atoms): 38 s on one H100.", "DD-r²SCAN relaxation and search for lower states of the perfect supercell, in the DFT code (168 atoms): 33 s on one H100.", "DD-r²SCAN relaxation and search for lower states, in the DFT code, 3 runs (168 atoms): 2,212 to 3,237 s each on 8 vCPUs (AMD EPYC 9755, Intel Xeon).", "r²SCAN relaxation and search for lower states of the perfect supercell, in the DFT code (168 atoms): 95 s on 8 vCPUs (AMD EPYC).", "r²SCAN relaxation and search for lower states, in the DFT code, 3 runs (168 atoms): 212 to 284 s each on 8 vCPUs (AMD EPYC 9755, Intel Xeon)."]}